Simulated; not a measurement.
{"material": "amorphous Si₈₅Ta₁₅ oxynitride with 26% N", "family": "silicate, aluminate and oxynitride glasses", "design": {"Al": 0, "Mg": 0, "Sr": 0, "La": 0, "Y": 0, "Sc": 0, "Ta": 15, "Ti": 0, "nitrogen": 26}, "nominal_atomic_percent": {"Si": 29.97, "Ta": 5.29, "O": 47.91, "N": 16.83}, "method": "One small cell of this glass, which a learned potential quenched from the melt. r²SCAN in the DFT code relaxed the atoms without spin, in a cell whose volume the potential had set, and HSE06 was run on the result. A gap lies between a cell's highest filled and lowest empty levels at Γ, so tail and defect states count. The formation energy is from the elements' crystals and O₂ and N₂ molecules, with no correction. The quench is many orders of magnitude faster than any real melt's, and the glass has no hydrogen or pores, so a deposited film may be denser or lighter. This composition may crystallise, unmix or lose nitrogen when it is really melted.", "check_against_measurements": "None of these values has been checked against measurements.", "atoms_in_the_cell": {"N": 13, "O": 39, "Si": 23, "Ta": 5}, "shows_crystalline_order": false, "formation_energy_ev_per_atom": -2.352, "r2scan_gap_ev": 2.815, "hse06_gap_ev": 3.8, "relaxation": {"converged": true, "steps": 10, "energy_change_ev": -0.254, "largest_force_left_ev_per_angstrom": 0.045}, "structure_from_the_learned_potential": {"cubic_cell_side_angstrom": 10.38, "positions_angstrom": {"N": [[4.692, 1.664, 4.092], [8.546, 9.4, 1.396], [0.115, 9.354, 9.372], [0.181, 1.289, 1.603], [6.659, 8.86, 3.718], [1.888, 0.827, 7.998], [2.382, 10.083, 0.174], [2.649, 0.419, 2.485], [0.613, 8.889, 1.868], [5.237, 6.094, 1.501], [6.943, 5.973, 6.712], [7.772, 2.316, 5.034], [9.259, 10.244, 3.834]], "O": [[4.481, 6.968, 3.893], [4.172, 1.749, 9.066], [7.956, 9.834, 8.435], [0.617, 6.514, 0.847], [8.908, 3.052, 0.22], [0.739, 3.979, 1.476], [8.12, 5.048, 4.438], [4.892, 2.305, 1.226], [8.585, 7.609, 5.094], [2.82, 8.552, 8.315], [7.988, 10.212, 5.821], [2.061, 2.304, 10.377], [4.017, 5.79, 7.871], [2.294, 0.696, 5.313], [9.614, 5.745, 6.535], [3.275, 8.002, 1.818], [2.662, 5.557, 2.323], [2.567, 3.529, 8.042], [5.503, 3.92, 9.603], [7.642, 3.615, 8.232], [10.319, 1.688, 5.715], [1.446, 5.941, 7.849], [8.182, 6.789, 0.807], [4.015, 9.467, 4.304], [9.076, 3.187, 2.839], [6.453, 3.379, 3.082], [5.865, 6.755, 9.036], [6.659, 0.797, 2.326], [9.602, 6.859, 8.998], [10.376, 9.956, 6.901], [10.113, 4.193, 8.614], [5.381, 3.587, 6.533], [9.408, 1.552, 8.482], [6.009, 0.887, 7.095], [6.512, 1.294, 9.665], [2.555, 5.158, 10.118], [5.982, 8.863, 1.033], [5.123, 8.135, 6.134], [5.431, 9.31, 8.658]], "Si": [[8.271, 6.105, 5.702], [1.835, 1.105, 1.078], [9.915, 2.885, 1.495], [8.946, 1.017, 5.104], [9.516, 10.276, 8.318], [8.995, 3.065, 8.966], [6.491, 0.155, 8.501], [2.63, 2.118, 8.843], [9.869, 10.15, 2.211], [2.644, 5.093, 8.495], [3.334, 0.521, 4.036], [5.639, 2.024, 2.632], [2.274, 9.232, 1.676], [5.315, 2.37, 10.028], [5.143, 8.338, 4.465], [1.102, 0.739, 6.44], [10.212, 5.735, 8.028], [1.632, 5.276, 1.094], [6.99, 9.593, 2.103], [8.136, 9.078, 4.62], [1.796, 9.715, 9.01], [7.898, 3.581, 3.838], [3.92, 6.6, 2.392]], "Ta": [[6.126, 4.8, 7.872], [4.557, 7.835, 7.884], [6.361, 7.072, 0.492], [9.804, 7.921, 0.362], [5.909, 2.051, 5.666]]}}, "structure_relaxed_by_dft": {"cubic_cell_side_angstrom": 10.38, "positions_angstrom": {"N": [[4.765, 1.579, 4.141], [8.556, 9.448, 1.409], [0.122, 9.323, 9.351], [0.185, 1.317, 1.636], [6.652, 8.938, 3.75], [1.853, 0.805, 8.013], [2.392, 10.08, 0.186], [2.646, 0.416, 2.504], [0.607, 8.909, 1.87], [5.284, 6.148, 1.43], [6.916, 5.856, 6.667], [7.838, 2.417, 4.997], [9.273, 10.276, 3.876]], "O": [[4.556, 6.938, 3.858], [4.14, 1.655, 9.128], [7.955, 9.79, 8.424], [0.696, 6.561, 0.809], [8.934, 3.046, 0.191], [0.731, 4.028, 1.459], [8.126, 5.18, 4.371], [4.882, 2.276, 1.269], [8.501, 7.734, 5.247], [2.862, 8.53, 8.319], [7.87, 0.047, 5.779], [2.029, 2.306, 10.379], [3.967, 5.768, 7.806], [2.292, 0.647, 5.326], [9.588, 5.773, 6.533], [3.289, 7.997, 1.833], [2.727, 5.531, 2.293], [2.577, 3.494, 8.041], [5.492, 3.82, 9.579], [7.654, 3.613, 8.224], [10.371, 1.751, 5.717], [1.416, 5.931, 7.849], [8.135, 6.901, 0.822], [3.966, 9.405, 4.277], [9.04, 3.252, 2.792], [6.411, 3.44, 3.112], [5.846, 6.678, 8.974], [6.729, 0.87, 2.348], [9.561, 6.804, 9.047], [10.323, 9.97, 6.85], [10.127, 4.161, 8.567], [5.455, 3.442, 6.476], [9.389, 1.532, 8.463], [5.902, 0.793, 7.179], [6.487, 1.202, 9.729], [2.566, 5.134, 10.093], [5.954, 8.939, 1.101], [5.126, 8.119, 6.117], [5.471, 9.183, 8.726]], "Si": [[8.26, 6.162, 5.701], [1.83, 1.105, 1.089], [9.921, 2.917, 1.478], [8.994, 1.123, 5.078], [9.52, 10.26, 8.307], [9.004, 3.056, 8.945], [6.478, 0.082, 8.551], [2.622, 2.094, 8.859], [9.874, 10.171, 2.234], [2.611, 5.065, 8.474], [3.345, 0.498, 4.054], [5.656, 2.048, 2.669], [2.284, 9.224, 1.687], [5.294, 2.312, 10.057], [5.145, 8.332, 4.438], [1.092, 0.732, 6.437], [10.187, 5.723, 8.038], [1.664, 5.291, 1.072], [7.009, 9.657, 2.119], [8.102, 9.182, 4.664], [1.801, 9.693, 9.027], [7.88, 3.689, 3.806], [3.967, 6.594, 2.36]], "Ta": [[6.102, 4.724, 7.842], [4.555, 7.757, 7.856], [6.336, 7.198, 0.425], [9.8, 7.922, 0.387], [6.054, 1.894, 5.685]]}}, "run_times": ["a learned potential's quench at 7 K/ps in LAMMPS, 4 melts to a run, 4 runs (397 to 400 atoms): 4,427 to 5,176 s each on 4 vCPUs (AMD EPYC).", "a learned potential's quench of 6 small cells in LAMMPS (82 atoms): 240 s on 4 vCPUs (AMD EPYC).", "r²SCAN relaxation, 6 runs (80 to 82 atoms): 19 to 70 s each on 16 vCPUs (AMD EPYC, Intel Xeon).", "r²SCAN single point, 6 runs (80 to 82 atoms): 9 to 12 s each on 16 vCPUs (AMD EPYC, Intel Xeon).", "HSE06 single point, 6 runs (80 to 82 atoms): 15 to 37 s each on 16 vCPUs (AMD EPYC, Intel Xeon)."]}